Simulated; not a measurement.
{"formula": "Ca2Ta2O7", "space_group": "Cmc2_1", "property": "surface energy and band edges", "of": {"face": "(1 0 0)", "termination": "Ca2Ta2O7, with Ca2Ta2O7 at 1.95 Å beneath it as cut"}, "method": {"name": "r²SCAN on a slab", "program": "dft"}, "notes": ["The cut breaks 13.5 Ca–O (2.40 to 2.83 Å) and 5.4 Ta–O (1.97 to 1.98 Å) bonds per nm², for the two new faces together.", "The slab is bare and stoichiometric. A learned potential (PET-OMat) chose its cut and starting positions, from which r²SCAN relaxed it, with its middle held.", "The values leave out spin–orbit coupling.", "The remaining notes are on the crystal's structure and ground state.", "In a wide-gap oxide of Ti, V, Nb, Ta, Mo or W, the gap in r²SCAN is typically 0 to 15% below the measured edge of absorption, by our tests."], "caution": "Some of these results are doubtful; see the notes after them.", "structure": {"cell": {"a": 3.902, "b": 26.639, "c": 5.546}, "sites": [["Ca", "4a", 0, 0.0557, 0], ["Ca", "4a", 0, 0.2164, 0.4353], ["Ta", "4a", 0, 0.34, 0.4627], ["Ta", "4a", 0, 0.4458, 0.9771], ["O", "4a", 0, 0.0443, 0.4724], ["O", "4a", 0, 0.148, 0.9757], ["O", "4a", 0, 0.2864, 0.6836], ["O", "4a", 0, 0.2981, 0.194], ["O", "4a", 0, 0.3906, 0.766], ["O", "4a", 0, 0.4104, 0.2812], ["O", "4a", 0, 0.488, 0.6679]], "relaxed_in": "r²SCAN", "starting_structure": "a guess, made by putting other elements into another crystal's structure, and relaxing or resizing it with learned potentials", "slab": {"atoms": 198, "thickness_A": 17.6, "surface_cell": {"a": 5.55, "b": 26.64, "gamma": 90.0}}}, "values": {"surface_energy_J_per_m2": null, "ionisation_energy_eV": null, "electron_affinity_eV": null}, "ground_state": {"method": "r²SCAN", "program": "dft", "energy_above_hull_meV_per_atom": 20, "magnetic_order": "none"}, "notes_on_the_results": {"notes": ["More than 3.5 Å below the face, neighbouring atoms move 0.8 Å against each other as the slab relaxes, so it may no longer be a piece of this crystal. So its figures are unreliable, and none is given as a value.", "The remaining notes are on the crystal's structure and ground state.", "The crystal lies 20 meV per atom above another structure of this formula, one built by analogy with a form of Ca₂Nb₂O₇, in space group P2_1."], "on_the_method": {"known_error": "None applies, since it gives no value."}}, "run_times": {"this_property": ["The learned potential PET-OMat, first guess at the structure, which DFT may not use (22 atoms): 17 s on 4 vCPUs (AMD EPYC).", "The learned potential PET-OMat, screening and relaxations of candidate slabs, 6 runs: from 8 s (at most 128 atoms) to 13 min (at most 128 atoms, 12 faces) on 16 vCPUs (AMD EPYC), summing to 24 min.", "r²SCAN relaxation in a fixed cell, 8 runs (cell with vacuum): from 10 s (22 atoms, 15 k-points, 7 steps) to 2.2 min (198 atoms, 3 k-points, 9 steps) on 16 vCPUs (AMD EPYC), summing to 7.3 min.", "r²SCAN single point, 6 runs (22 atoms): from 21 s (48 k-points) to 76 s (52 k-points) on 4 vCPUs, summing to 3.3 min.", "r²SCAN single point, 11 runs: from 14 s (66 atoms, 3 k-points, cell with vacuum) to 11 min (110 atoms, 56 k-points, cell with vacuum) on 16 vCPUs (AMD EPYC), summing to 20 min.", "r²SCAN single point with band energies, 4 runs (cell with vacuum): from 64 s (44 atoms, 24 k-points, bands at 33 k-points) to 6.1 min (198 atoms, 4 k-points, bands at 13 k-points) on 16 vCPUs (AMD EPYC), summing to 12 min.", "r²SCAN single point with band energies (22 atoms, 36 k-points, bands at 1 k-point): 13 s on 4 vCPUs (AMD EPYC).", "HSE06 single point with band energies (22 atoms, 36 k-points, bands at 2 k-points): 33 s on 16 vCPUs (AMD EPYC).", "HSE06 single point, 2 runs (cell with vacuum): 26 s (22 atoms, 12 k-points) and 88 s (66 atoms, 3 k-points) on 16 vCPUs (AMD EPYC).", "Together these used 18 vCPU-hours.", "These runs were for 5 cuts of its faces together."]}}